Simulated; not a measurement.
{"formula": "K2RaIrO4", "space_group": "I-4m2", "property": "Bader charges", "method": {"name": "r²SCAN, with Bader's analysis of the density", "program": "our DFT code", "known_error": "In our tests on over 100 crystals, our DFT code's and VASP's mean charges of an element differed by 0.01 e in the median, and by about 0.3 e at most, in perchlorates, where our DFT code's match a calculation with all the electrons."}, "notes": ["A Bader charge is not an oxidation state: in a salt it's usually smaller, and in an alloy it also counts how the atoms share the space.", "Our own script averages the atoms' charges, and gives any maximum of the density on a bond between two like atoms of a non-metal or metalloid to those atoms.", "The values leave out spin–orbit coupling.", "The remaining notes are on the crystal's structure and ground state.", "Nearly all the compounds of Ra from which the hull is built are copies of like elements' compounds, so a missing competing phase is likelier than usual.", "With spin–orbit coupling a gap in r²SCAN is usually too narrow, so it needn't be nearer the real one than the gap without.", "The magnetic orders were compared without spin–orbit coupling, which is strong on Ir, and can change which is lowest.", "r²SCAN can choose the wrong magnetic order, or give one to a crystal that really has none."], "caution": "The crystal's structure or ground state is in some doubt; see the notes after the results.", "structure": {"cell": {"a": 6.361, "c": 7.219}, "sites": [["K", "2a", 0, 0, 0], ["K", "2c", 0, 0.5, 0.25], ["Ra", "2b", 0, 0, 0.5], ["Ir", "2d", 0, 0.5, 0.75], ["O", "8h", 0.288, 0.788, 0.25]], "relaxed_in": "r²SCAN", "starting_structure": "a guess, made by putting other elements into another crystal's structure, with its cell estimated from like compounds, by learned potentials and a fit to DFT's volumes"}, "values": {"mean_charges_e": {"K": 0.83, "Ra": 1.62, "Ir": 1.36, "O": -1.16}, "mean_basin_volumes_Å3": {"K": 18.5, "Ra": 27.2, "Ir": 20.4, "O": 15.3}}, "ground_state": {"method": "r²SCAN", "program": "our DFT code", "energy_above_hull_meV_per_atom": 0, "magnetic_order": "antiferromagnetic"}, "notes_on_the_results": {"notes": ["The remaining notes are on the crystal's structure and ground state.", "Without a U, the gap in r²SCAN of a compound with moments on an open d shell can be several times too narrow."]}, "run_times": {"this_property": ["Our DFT code, r²SCAN single point with Bader charges (16 atoms, 144 k-points, spin-polarised): 91 s on 4 vCPUs (Intel Xeon)."]}}